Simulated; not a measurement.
{"material": "I4₁/amd HfSiO₄(101) on Pnma YF₃(010)", "family": "junctions of semiconductors and insulators", "design": {"substrate": "YF3", "film": "HfSiO4", "fit": 1}, "method": "One abrupt interface between two stoichiometric slabs in vacuum, at 0 K, with the film strained to the substrate. Indices are on the axes of each space group's standard setting. Each crystal was relaxed beforehand in r²SCAN+rVV10 in VASP. The learned potential PET-MAD ranked its faces and endings, and with D3 chose the arrangement, and but for magnetic metals and some other magnets set the film's thinning and inner displacements and each slab's far face, which DFT holds as they are. r²SCAN+rVV10 in our DFT code (PAW, 480 eV, dipole correction) relaxed up to 6 Å on each side of the interface, and the same atoms of each slab alone, for up to three pairs of endings. The values are those of the pair with the highest work of separation less the cost of its two cuts, which is the potential's less what the bare slabs gain in DFT. Band edges are those of the unstrained bulk crystals in HSE06, plus any spin–orbit shift from r²SCAN in VASP, lined up by the atoms' potentials in each slab's middle, and followed to the interface along any field there.", "check_against_measurements": {"summary": "The valence offsets were compared with published measurements on 103 pairs, whatever face was measured, and the conduction offsets on 40, many of them derived from measured gaps. They were 0.91 and 0.93 eV off (root mean square). Half of the valence offsets were within 0.38 eV, but 19 missed by over 1 eV, and the worst by 3.9 eV. Sorted afterwards, those with a face that is said to be made neutral by a partly filled plane, or with a warning of a field, did no better than predicting no change, and those with a gap of over 6 eV were about 1.2 eV off. The work and the dipole are unchecked. About a fifth of the library was added after this comparison: most of its magnets, ordered alloys and semimetals, every crystal of over 24 atoms, and those with Pr, Nd or a noble gas.", "properties": {"valence offset": {"bar": "missed, with a mean error in a change of 0.92 eV, against a bar of 0.35 and 1.76 for predicting no change", "least_change_taken_as_resolved": "0.95 eV"}, "conduction offset": {"bar": "missed, with a mean error in a change of 0.70 eV, against a bar of 0.35 and 1.42 for predicting no change", "least_change_taken_as_resolved": "0.95 eV"}}}, "warnings": ["Nothing tests how far the two crystals would react in time, or whether this interface could be grown. Other faces, endings or oxygen contents can give very different values."], "caution": "Some of these results are doubtful; see the notes after them.", "substrate": {"formula": "YF3", "space_group": "Pnma", "lattice_lengths_A": [6.37, 6.835, 4.34], "face": "(010)", "cells_in_the_ending": 1, "outer_planes_before_relaxing": "F₂, Y₂F₂ at 1.3 Å, F₂ at 2.6 Å", "on_the_relaxed_bare_face": "each element's outermost atom lies at a depth of 0.0 Å for F and 1.3 Å for Y", "hse06_gap_eV": 10.31, "r2scan_rvv10_gap_without_spin_orbit_coupling_eV": 8.72, "spin_orbit_coupling_included": true, "bare_ionisation_energy_eV": 10.79, "bare_electron_affinity_eV": 0.48}, "film": {"formula": "HfSiO4", "space_group": "I4_1/amd", "lattice_lengths_A": [6.557, 6.557, 5.963], "face": "(101)", "cells_in_the_ending": 1, "outer_planes_before_relaxing": "Hf, O₃ at 0.4 Å, SiO at 1.1 Å, SiO at 2.2 Å", "on_the_relaxed_bare_face": "each element's outermost atom lies at a depth of 0.0 Å for O, 0.3 Å for Hf and 0.8 Å for Si", "note": "The lattice lengths are the unstrained crystal's, and the bare levels the strained film's.", "hse06_gap_eV": 7.29, "r2scan_rvv10_gap_without_spin_orbit_coupling_eV": 6.06, "spin_orbit_coupling_included": true, "bare_ionisation_energy_eV": 7.37, "bare_electron_affinity_eV": 0.08}, "fit": "2 cells of HfSiO₄(101) on 2 of YF₃(010), with [010] along [100], in 55.3 Å² and 216 atoms; the film is strained by −2.1% and −2.9% in the plane and +1.9% along its normal", "values": {"valence_offset_eV": 3.24, "conduction_offset_eV": 0.22, "work_of_separation_J_per_m2": 1.06, "shortest_distance_across_A": 2.15, "interface_dipole_eV": -0.18, "alignment": "staggered (type II), with the lower conduction edge in YF₃ and the higher valence edge in HfSiO₄"}, "standard_errors": {}, "definitions": {"valence_offset_eV": "The film's valence edge less the substrate's.", "conduction_offset_eV": "The film's conduction edge less the substrate's.", "work_of_separation_J_per_m2": "The energy to part the interface into two relaxed slabs, with the film still strained.", "shortest_distance_across_A": "The shortest distance between an atom of the substrate and one of the film.", "interface_dipole_eV": "How far joining raises the film's levels against the substrate's, from where a common vacuum level puts them."}, "search": ["the learned potential PET-MAD, with D3's dispersion, relaxed 32 placings, and has a work of separation of 1.06 J/m² for this one", "YF₃ ends, before relaxing and in one cell of its face, in F₂, Y₂F₂ at 1.3 Å, F₂ at 2.6 Å", "HfSiO₄ ends, before relaxing and in one cell of its face, in Hf, O₃ at 0.4 Å, SiO at 1.1 Å, SiO at 2.2 Å"], "other_endings": [], "bonding": "shortest distance across 2.15 Å (Hf–F, the film's atom first); contacts within 1.17 times their covalent radii and 0.7 Å of both atoms' shortest: Hf–F 7.2 per nm² at 2.15–2.32 Å, O–Y 3.6 per nm² at 2.39–2.46 Å", "structure": {"cell_A": [[0.0, 6.37, 0.0], [-8.679, 0.0, 0.0], [0.0, 0.0, 56.0]], "symbols": "F F Y Y F F F F F F Y Y F F F F F F Y Y F F F F F F Y Y F F F F F F Y Y F F F F F F Y Y F F F F F F Y Y F F F F F F Y Y F F F F F F Y Y F F F F F F Y Y F F F F F F Y Y F F F F F F Y Y F F F F Hf O O O O Si Si O O O O Hf Hf O O O O Si Si O O O O Hf Hf O O O O Si Si O O O O Hf Hf O O O O Si Si O O O O Hf Hf O O O O Si Si O O O O Hf Hf O O O O Si Si O O O O Hf Hf O O O O Si Si O O O O Hf Hf O O O O Si Si O O O O Hf Hf O O O O Si Si O O O O Hf Hf O O O O Si Si O O O O Hf", "substrate_atoms": 96, "positions_from_the_learned_potential_A": [[-1.57, 4.19, 6.86], [-0.6, 1.01, 6.86], [-0.34, 5.56, 8.13], [-1.83, 2.38, 8.13], [-3.89, 3.32, 8.09], [-2.61, 0.13, 8.09], [-0.55, 1.05, 9.45], [-1.62, 4.24, 9.45], [-3.82, 5.33, 10.28], [-2.69, 2.14, 10.28], [-4.07, 0.84, 11.57], [-2.45, 4.02, 11.57], [-0.37, 3.05, 11.58], [-1.8, 6.23, 11.58], [-2.68, 2.13, 12.86], [-3.83, 5.31, 12.86], [-1.66, 4.24, 13.72], [-0.51, 1.06, 13.72], [-0.27, 5.54, 15.0], [-1.9, 2.35, 15.0], [-3.97, 3.32, 15.0], [-2.54, 0.13, 15.0], [-0.51, 1.06, 16.28], [-1.66, 4.24, 16.28], [-3.83, 5.31, 17.14], [-2.68, 2.13, 17.14], [-4.07, 0.83, 18.42], [-2.44, 4.02, 18.42], [-0.37, 3.05, 18.42], [-1.8, 6.24, 18.42], [-2.68, 2.13, 19.7], [-3.83, 5.31, 19.7], [-1.66, 4.24, 20.56], [-0.51, 1.06, 20.56], [-0.27, 5.52, 21.85], [-1.93, 2.34, 21.82], [-4.0, 3.28, 21.78], [-2.5, 0.14, 21.76], [-0.6, 1.11, 23.18], [-1.43, 3.92, 23.29], [-3.36, 5.26, 23.71], [-1.72, 1.33, 25.58], [-3.94, 0.31, 25.2], [-2.42, 3.44, 25.52], [-0.14, 3.26, 25.54], [-2.21, 5.49, 26.14], [-4.08, 2.08, 26.49], [-4.52, 4.45, 25.68], [-5.91, 4.19, 6.86], [-4.94, 1.01, 6.86], [-4.68, 5.56, 8.13], [-6.17, 2.38, 8.13], [-8.23, 3.32, 8.09], [-6.95, 0.13, 8.09], [-4.89, 1.05, 9.45], [-5.96, 4.24, 9.45], [-8.16, 5.33, 10.28], [-7.03, 2.14, 10.28], [-8.41, 0.84, 11.57], [-6.79, 4.02, 11.57], [-4.71, 3.05, 11.58], [-6.14, 6.23, 11.58], [-7.02, 2.13, 12.86], [-8.17, 5.31, 12.86], [-6.0, 4.24, 13.72], [-4.85, 1.06, 13.72], [-4.61, 5.54, 15.0], [-6.24, 2.35, 15.0], [-8.31, 3.32, 15.0], [-6.88, 0.13, 15.0], [-4.85, 1.06, 16.28], [-6.0, 4.24, 16.28], [-8.17, 5.31, 17.14], [-7.02, 2.13, 17.14], [-8.41, 0.83, 18.42], [-6.78, 4.02, 18.42], [-4.71, 3.05, 18.42], [-6.14, 6.24, 18.42], [-7.02, 2.13, 19.7], [-8.17, 5.31, 19.7], [-6.0, 4.24, 20.56], [-4.85, 1.06, 20.56], [-4.58, 5.5, 21.79], [-6.22, 2.36, 21.83], [-8.23, 3.37, 21.76], [-6.96, 0.18, 21.81], [-5.0, 0.82, 23.19], [-5.87, 4.35, 23.24], [-8.15, 5.47, 24.04], [-7.04, 2.34, 23.91], [-8.25, 1.07, 25.21], [-6.78, 4.28, 25.43], [-3.18, 2.13, 23.91], [-6.15, 0.02, 25.34], [-6.57, 2.25, 26.26], [-8.39, 5.68, 26.56], [-6.73, 5.49, 48.89], [-6.48, 1.05, 49.13], [-6.47, 3.57, 49.14], [-4.7, 5.5, 48.56], [-8.62, 5.49, 48.21], [-1.58, 5.5, 48.31], [-4.83, 5.5, 47.0], [-6.47, 5.49, 46.87], [-1.76, 5.5, 46.63], [-4.2, 0.32, 46.14], [-4.18, 4.3, 46.15], [-8.31, 5.5, 45.87], [-2.93, 5.5, 44.79], [-7.01, 4.31, 44.42], [-7.0, 0.32, 44.42], [-0.77, 5.5, 44.16], [-4.7, 5.47, 43.65], [-6.29, 5.5, 43.61], [-0.95, 5.5, 42.55], [-2.55, 5.51, 42.51], [-6.47, 5.51, 42.0], [-4.62, 3.5, 41.69], [-4.6, 1.12, 41.72], [-4.3, 5.5, 41.39], [-7.69, 5.5, 40.27], [-3.05, 4.32, 39.96], [-3.06, 0.32, 39.95], [-5.52, 5.5, 39.66], [-0.77, 5.47, 39.15], [-2.37, 5.5, 39.11], [-5.7, 5.5, 38.05], [-7.3, 5.51, 38.01], [-2.55, 5.51, 37.5], [-5.03, 0.31, 37.2], [-5.01, 4.31, 37.22], [-0.38, 5.5, 36.89], [-3.77, 5.5, 35.78], [-7.8, 4.32, 35.47], [-7.81, 0.32, 35.45], [-1.6, 5.5, 35.17], [-5.52, 5.47, 34.66], [-7.12, 5.5, 34.62], [-1.78, 5.5, 33.56], [-3.37, 5.51, 33.52], [-7.27, 5.5, 33.0], [-5.39, 3.5, 32.75], [-5.41, 1.12, 32.73], [-5.13, 5.5, 32.37], [-8.47, 5.47, 31.3], [-3.87, 4.33, 31.01], [-3.85, 0.34, 31.0], [-6.27, 5.42, 30.54], [-1.59, 5.42, 30.25], [-3.22, 5.5, 30.14], [-6.52, 5.46, 28.9], [-8.15, 5.46, 29.08], [-3.37, 5.5, 28.56], [-5.88, 0.35, 28.16], [-6.12, 4.27, 27.85], [-1.29, 5.51, 28.17], [-2.39, 2.31, 48.89], [-2.14, 4.24, 49.13], [-2.13, 0.38, 49.14], [-0.36, 2.31, 48.56], [-4.28, 2.31, 48.21], [-5.92, 2.31, 48.31], [-0.5, 2.31, 47.0], [-2.14, 2.3, 46.87], [-6.1, 2.32, 46.63], [-8.54, 3.5, 46.14], [-8.52, 1.12, 46.15], [-3.97, 2.31, 45.87], [-7.27, 2.32, 44.79], [-2.67, 1.13, 44.42], [-2.66, 3.5, 44.42], [-5.11, 2.31, 44.16], [-0.36, 2.29, 43.65], [-1.95, 2.31, 43.61], [-5.29, 2.31, 42.55], [-6.89, 2.33, 42.51], [-2.13, 2.32, 42.0], [-0.28, 0.31, 41.69], [-0.26, 4.31, 41.72], [-8.64, 2.31, 41.39], [-3.35, 2.31, 40.27], [-7.39, 1.13, 39.96], [-7.4, 3.5, 39.95], [-1.18, 2.31, 39.66], [-5.11, 2.29, 39.15], [-6.71, 2.31, 39.11], [-1.36, 2.31, 38.05], [-2.96, 2.33, 38.01], [-6.89, 2.32, 37.5], [-0.69, 3.5, 37.2], [-0.67, 1.12, 37.22], [-4.72, 2.31, 36.89], [-8.1, 2.31, 35.78], [-3.46, 1.13, 35.47], [-3.47, 3.5, 35.45], [-5.93, 2.31, 35.17], [-1.18, 2.29, 34.66], [-2.78, 2.31, 34.62], [-6.12, 2.31, 33.56], [-7.71, 2.33, 33.52], [-2.93, 2.31, 33.0], [-1.07, 0.31, 32.72], [-1.06, 4.3, 32.76], [-0.79, 2.31, 32.38], [-4.12, 2.33, 31.3], [-8.19, 1.1, 31.02], [-8.2, 3.48, 31.03], [-1.93, 2.41, 30.55], [-5.93, 2.35, 30.27], [-7.56, 2.3, 30.17], [-2.17, 2.35, 28.92], [-3.8, 2.35, 29.06], [-7.72, 2.28, 28.6], [-1.76, 3.51, 27.83], [-1.53, 1.06, 28.23], [-5.64, 2.29, 28.19]], "relaxed_positions_A": [[-1.57, 4.19, 6.86], [-0.6, 1.01, 6.86], [-0.34, 5.56, 8.13], [-1.83, 2.38, 8.13], [-3.89, 3.32, 8.09], [-2.61, 0.13, 8.09], [-0.55, 1.05, 9.45], [-1.62, 4.24, 9.45], [-3.82, 5.33, 10.28], [-2.69, 2.14, 10.28], [-4.07, 0.84, 11.57], [-2.45, 4.02, 11.57], [-0.37, 3.05, 11.58], [-1.8, 6.23, 11.58], [-2.68, 2.13, 12.86], [-3.83, 5.31, 12.86], [-1.66, 4.24, 13.72], [-0.51, 1.06, 13.72], [-0.27, 5.54, 15.0], [-1.9, 2.35, 15.0], [-3.97, 3.32, 15.0], [-2.54, 0.13, 15.0], [-0.51, 1.06, 16.28], [-1.66, 4.24, 16.28], [-3.83, 5.31, 17.14], [-2.68, 2.13, 17.14], [-4.07, 0.83, 18.42], [-2.44, 4.02, 18.42], [-0.37, 3.05, 18.42], [-1.8, 6.24, 18.42], [-2.68, 2.13, 19.7], [-3.83, 5.31, 19.7], [-1.66, 4.24, 20.56], [-0.51, 1.06, 20.56], [-0.28, 5.52, 21.86], [-1.93, 2.34, 21.82], [-4.0, 3.29, 21.76], [-2.51, 0.15, 21.74], [-0.61, 1.1, 23.17], [-1.43, 3.94, 23.28], [-3.36, 5.28, 23.69], [-1.72, 1.33, 25.56], [-3.94, 0.31, 25.18], [-2.42, 3.44, 25.49], [-0.14, 3.27, 25.51], [-2.2, 5.49, 26.11], [-4.08, 2.09, 26.46], [-4.51, 4.46, 25.65], [-5.91, 4.19, 6.86], [-4.94, 1.01, 6.86], [-4.68, 5.56, 8.13], [-6.17, 2.38, 8.13], [-8.23, 3.32, 8.09], [-6.95, 0.13, 8.09], [-4.89, 1.05, 9.45], [-5.96, 4.24, 9.45], [-8.16, 5.33, 10.28], [-7.03, 2.14, 10.28], [-8.41, 0.84, 11.57], [-6.79, 4.02, 11.57], [-4.71, 3.05, 11.58], [-6.14, 6.23, 11.58], [-7.02, 2.13, 12.86], [-8.17, 5.31, 12.86], [-6.0, 4.24, 13.72], [-4.85, 1.06, 13.72], [-4.61, 5.54, 15.0], [-6.24, 2.35, 15.0], [-8.31, 3.32, 15.0], [-6.88, 0.13, 15.0], [-4.85, 1.06, 16.28], [-6.0, 4.24, 16.28], [-8.17, 5.31, 17.14], [-7.02, 2.13, 17.14], [-8.41, 0.83, 18.42], [-6.78, 4.02, 18.42], [-4.71, 3.05, 18.42], [-6.14, 6.24, 18.42], [-7.02, 2.13, 19.7], [-8.17, 5.31, 19.7], [-6.0, 4.24, 20.56], [-4.85, 1.06, 20.56], [-4.59, 5.51, 21.79], [-6.21, 2.37, 21.83], [-8.23, 3.37, 21.75], [-6.96, 0.18, 21.8], [-5.01, 0.83, 23.18], [-5.87, 4.33, 23.23], [-8.13, 5.48, 24.02], [-7.05, 2.33, 23.89], [-8.25, 1.07, 25.2], [-6.78, 4.29, 25.44], [-3.16, 2.13, 23.88], [-6.14, 0.02, 25.32], [-6.57, 2.24, 26.24], [-8.39, 5.67, 26.54], [-6.73, 5.48, 48.87], [-6.47, 1.04, 49.11], [-6.47, 3.56, 49.12], [-4.69, 5.49, 48.54], [-8.61, 5.48, 48.19], [-1.58, 5.49, 48.29], [-4.83, 5.49, 46.98], [-6.47, 5.48, 46.85], [-1.76, 5.49, 46.61], [-4.19, 0.31, 46.12], [-4.18, 4.3, 46.13], [-8.3, 5.49, 45.85], [-2.93, 5.49, 44.77], [-7.0, 4.3, 44.4], [-6.99, 0.31, 44.4], [-0.77, 5.49, 44.14], [-4.69, 5.46, 43.63], [-6.29, 5.49, 43.59], [-0.95, 5.49, 42.53], [-2.55, 5.5, 42.49], [-6.47, 5.5, 41.98], [-4.61, 3.49, 41.67], [-4.59, 1.11, 41.7], [-4.3, 5.49, 41.37], [-7.69, 5.49, 40.25], [-3.04, 4.31, 39.94], [-3.05, 0.31, 39.93], [-5.52, 5.49, 39.64], [-0.76, 5.46, 39.13], [-2.36, 5.49, 39.09], [-5.7, 5.49, 38.03], [-7.3, 5.5, 37.99], [-2.54, 5.5, 37.48], [-5.02, 0.3, 37.18], [-5.0, 4.3, 37.2], [-0.37, 5.49, 36.87], [-3.76, 5.49, 35.76], [-7.79, 4.31, 35.45], [-7.8, 0.31, 35.43], [-1.59, 5.49, 35.15], [-5.51, 5.46, 34.64], [-7.11, 5.49, 34.6], [-1.77, 5.49, 33.54], [-3.37, 5.5, 33.5], [-7.26, 5.49, 32.98], [-5.38, 3.49, 32.73], [-5.4, 1.11, 32.71], [-5.11, 5.49, 32.36], [-8.46, 5.47, 31.28], [-3.86, 4.31, 31.0], [-3.83, 0.33, 30.98], [-6.24, 5.41, 30.5], [-1.58, 5.41, 30.23], [-3.21, 5.49, 30.12], [-6.51, 5.46, 28.87], [-8.14, 5.46, 29.05], [-3.36, 5.48, 28.54], [-5.87, 0.35, 28.11], [-6.12, 4.27, 27.81], [-1.28, 5.5, 28.15], [-2.39, 2.3, 48.87], [-2.13, 4.23, 49.11], [-2.13, 0.37, 49.12], [-0.35, 2.3, 48.54], [-4.28, 2.3, 48.19], [-5.92, 2.3, 48.29], [-0.49, 2.3, 46.98], [-2.13, 2.29, 46.85], [-6.1, 2.31, 46.61], [-8.53, 3.49, 46.12], [-8.52, 1.11, 46.13], [-3.96, 2.3, 45.85], [-7.26, 2.31, 44.77], [-2.67, 1.12, 44.4], [-2.65, 3.49, 44.4], [-5.11, 2.3, 44.14], [-0.35, 2.28, 43.63], [-1.95, 2.3, 43.59], [-5.29, 2.3, 42.53], [-6.89, 2.32, 42.49], [-2.13, 2.31, 41.98], [-0.27, 0.3, 41.67], [-0.25, 4.3, 41.7], [-8.64, 2.3, 41.37], [-3.35, 2.31, 40.25], [-7.38, 1.12, 39.94], [-7.39, 3.49, 39.93], [-1.18, 2.3, 39.64], [-5.1, 2.28, 39.13], [-6.7, 2.3, 39.09], [-1.36, 2.3, 38.03], [-2.96, 2.32, 37.99], [-6.88, 2.31, 37.48], [-0.69, 3.49, 37.18], [-0.66, 1.11, 37.2], [-4.71, 2.3, 36.87], [-8.1, 2.31, 35.76], [-3.45, 1.12, 35.45], [-3.46, 3.49, 35.43], [-5.93, 2.3, 35.15], [-1.17, 2.28, 34.64], [-2.77, 2.3, 34.6], [-6.11, 2.3, 33.54], [-7.71, 2.32, 33.5], [-2.92, 2.3, 32.98], [-1.06, 0.3, 32.7], [-1.05, 4.29, 32.73], [-0.77, 2.3, 32.36], [-4.11, 2.32, 31.28], [-8.17, 1.09, 31.01], [-8.18, 3.48, 31.02], [-1.91, 2.4, 30.51], [-5.91, 2.35, 30.25], [-7.54, 2.29, 30.15], [-2.16, 2.33, 28.88], [-3.79, 2.34, 29.03], [-7.71, 2.29, 28.58], [-1.75, 3.5, 27.79], [-1.52, 1.05, 28.18], [-5.64, 2.29, 28.17]], "largest_force_eV_per_A": 0.02}, "notes_on_the_results": {"warnings": ["In the slab of HfSiO₄, the elements' potentials have shifted from the bulk's by amounts that differ by 0.35 eV, and their mean places its edges.", "The joined cell has rearranged, moving an atom of F in YF₃ by 2.3 Å, and another search could end elsewhere."]}, "run_times": ["structure search with the learned potential PET-MAD and D3 (216 atoms): 861 s on 16 vCPUs (AMD EPYC).", "r²SCAN+rVV10 potentials and edges of a bulk crystal in our DFT code, 2 runs (12 to 16 atoms): 5 to 7 s each on 16 vCPUs (AMD EPYC).", "HSE06 band edges of a bulk crystal in our DFT code, 2 runs (12 to 16 atoms): 9 to 29 s each on 16 vCPUs (Intel Xeon).", "r²SCAN+rVV10 relaxation of a slab in our DFT code, 3 runs (96 to 216 atoms): 77 to 1,525 s each on 16 vCPUs (AMD EPYC, Intel Xeon).", "r²SCAN+rVV10 single point of a slab in our DFT code, 3 runs (96 to 216 atoms): 73 to 636 s each on 16 vCPUs (AMD EPYC, Intel Xeon)."]}